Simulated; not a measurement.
{"material": "F-43m GaN(110) on Fm-3m YN(100)", "family": "junctions of semiconductors and insulators", "design": {"substrate": "YN", "film": "GaN F-43m", "fit": 1}, "method": "One abrupt interface between two stoichiometric slabs in vacuum, at 0 K, with the film strained to the substrate. Indices are on the axes of each space group's standard setting. Each crystal was relaxed beforehand in r²SCAN+rVV10 in VASP. The learned potential PET-MAD ranked its faces and endings, and with D3 chose the arrangement, and but for magnetic metals and some other magnets set the film's thinning and inner displacements and each slab's far face, which DFT holds as they are. r²SCAN+rVV10 in our DFT code (PAW, 480 eV, dipole correction) relaxed up to 6 Å on each side of the interface, and the same atoms of each slab alone, for up to three pairs of endings. The values are those of the pair with the highest work of separation less the cost of its two cuts, which is the potential's less what the bare slabs gain in DFT. Band edges are those of the unstrained bulk crystals in HSE06, plus any spin–orbit shift from r²SCAN in VASP, lined up by the atoms' potentials in each slab's middle, and followed to the interface along any field there.", "check_against_measurements": {"summary": "The valence offsets were compared with published measurements on 103 pairs, whatever face was measured, and the conduction offsets on 40, many of them derived from measured gaps. They were 0.91 and 0.93 eV off (root mean square). Half of the valence offsets were within 0.38 eV, but 19 missed by over 1 eV, and the worst by 3.9 eV. Sorted afterwards, those with a face that is said to be made neutral by a partly filled plane, or with a warning of a field, did no better than predicting no change, and those with a gap of over 6 eV were about 1.2 eV off. The work and the dipole are unchecked. About a fifth of the library was added after this comparison: most of its magnets, ordered alloys and semimetals, every crystal of over 24 atoms, and those with Pr, Nd or a noble gas.", "properties": {"valence offset": {"bar": "missed, with a mean error in a change of 0.92 eV, against a bar of 0.35 and 1.76 for predicting no change", "least_change_taken_as_resolved": "0.95 eV"}, "conduction offset": {"bar": "missed, with a mean error in a change of 0.70 eV, against a bar of 0.35 and 1.42 for predicting no change", "least_change_taken_as_resolved": "0.95 eV"}}}, "known_limit": "Our DFT code often warns that a k-mesh, which is shifted off Γ, lacks the crystal's symmetry. For 107 bulk crystals with that warning, the HSE06 gaps were within 0.1 eV of VASP's. Its effect on the slabs is untested.", "warnings": ["Nothing tests how far the two crystals would react in time, or whether this interface could be grown. Other faces, endings or oxygen contents can give very different values."], "substrate": {"formula": "YN", "space_group": "Fm-3m", "lattice_lengths_A": [4.887, 4.887, 4.887], "face": "(100)", "cells_in_the_ending": 1, "outer_planes_before_relaxing": "YN, YN at 2.4 Å", "on_the_relaxed_bare_face": "each element's outermost atom lies at a depth of 0.0 Å for Y and 0.0 Å for N", "hse06_gap_eV": 1.06, "r2scan_rvv10_gap_without_spin_orbit_coupling_eV": 0.55, "spin_orbit_coupling_included": true, "bare_ionisation_energy_eV": 4.0, "bare_electron_affinity_eV": 2.93}, "film": {"formula": "GaN", "space_group": "F-43m", "lattice_lengths_A": [4.497, 4.497, 4.497], "face": "(110)", "cells_in_the_ending": 1, "outer_planes_before_relaxing": "GaN, GaN at 1.6 Å", "on_the_relaxed_bare_face": "each element's outermost atom lies at a depth of 0.0 Å for N and 0.2 Å for Ga", "note": "The lattice lengths are the unstrained crystal's, and the bare levels the strained film's.", "hse06_gap_eV": 3.0, "r2scan_rvv10_gap_without_spin_orbit_coupling_eV": 2.14, "spin_orbit_coupling_included": true, "bare_ionisation_energy_eV": 6.71, "bare_electron_affinity_eV": 3.71}, "fit": "5 cells of GaN(110) on 6 of YN(100), with [1-11] along [01-3], in 71.6 Å² and 240 atoms; the film is strained by +3.1% and −2.8% in the plane and −0.7% along its normal", "values": {"valence_offset_eV": -1.24, "conduction_offset_eV": 0.7, "work_of_separation_J_per_m2": 1.12, "shortest_distance_across_A": 2.06, "interface_dipole_eV": 1.48, "alignment": "straddling (type I), with the lower conduction edge in YN and the higher valence edge in YN"}, "standard_errors": {}, "definitions": {"valence_offset_eV": "The film's valence edge less the substrate's.", "conduction_offset_eV": "The film's conduction edge less the substrate's.", "work_of_separation_J_per_m2": "The energy to part the interface into two relaxed slabs, with the film still strained.", "shortest_distance_across_A": "The shortest distance between an atom of the substrate and one of the film.", "interface_dipole_eV": "How far joining raises the film's levels against the substrate's, from where a common vacuum level puts them."}, "search": ["the learned potential PET-MAD, with D3's dispersion, relaxed 32 placings, and has a work of separation of 1.25 J/m² for this one", "YN ends, before relaxing and in one cell of its face, in YN, YN at 2.4 Å", "GaN ends, before relaxing and in one cell of its face, in GaN, GaN at 1.6 Å"], "other_endings": [], "bonding": "shortest distance across 2.06 Å (Ga–N, the film's atom first); contacts within 1.17 times their covalent radii and 0.7 Å of both atoms' shortest: Ga–N 2.8 per nm² at 2.06–2.11 Å, N–Y 8.4 per nm² at 2.39–2.98 Å, Ga–Y 5.6 per nm² at 2.90–3.27 Å", "structure": {"cell_A": [[3.455, 6.911, 0.0], [-6.911, 6.911, 0.0], [0.0, 0.0, 56.0]], "symbols": "Y N Y N Y N Y N Y N Y N Y N Y N Y N Y N Y N Y N Y N Y N Y N Y N Y N Y N Y N Y N Y N Y N Y N Y N Y N Y N Y N Y N Y N Y N Y N Y N Y N Y N Y N Y N Y N Y N Y N Y N Y N Y N Y N Y N Y N Y N Y N Y N Y N Y N Y N Y N Y N Y N Y N Y N Y N Y N Y N Y N Ga N Ga N Ga N Ga N Ga N Ga N Ga N Ga N Ga N Ga N Ga N Ga N Ga N Ga N Ga N Ga N Ga N Ga N Ga N Ga N Ga N Ga N Ga N Ga N Ga N Ga N Ga N Ga N Ga N Ga N Ga N Ga N Ga N Ga N Ga N Ga N Ga N Ga N Ga N Ga N Ga N Ga N Ga N Ga N Ga N Ga N Ga N Ga N Ga N Ga N Ga N Ga N Ga N Ga N Ga N Ga N Ga N Ga N Ga N Ga N", "substrate_atoms": 120, "positions_from_the_learned_potential_A": [[-1.73, 5.18, 7.16], [-0.0, 6.91, 7.2], [-3.45, 3.46, 9.54], [-1.73, 5.18, 9.53], [-1.73, 5.18, 12.0], [-0.0, 3.46, 12.0], [-0.0, 6.91, 14.44], [-1.73, 5.18, 14.44], [-1.73, 5.18, 16.88], [-3.46, 6.91, 16.88], [-3.46, 3.46, 19.33], [-1.73, 5.18, 19.33], [-1.73, 5.18, 21.77], [-0.0, 3.46, 21.77], [-3.46, 3.46, 24.21], [-1.73, 5.18, 24.21], [-1.73, 5.18, 26.71], [-3.45, 6.91, 26.69], [-0.05, 10.32, 29.02], [-1.82, 5.03, 29.35], [-1.73, 8.64, 7.16], [-0.0, 10.36, 7.2], [-3.45, 6.91, 9.54], [-1.73, 8.64, 9.53], [-1.73, 8.64, 12.0], [-0.0, 6.91, 12.0], [-0.0, 10.37, 14.44], [-1.73, 8.64, 14.44], [-1.73, 8.64, 16.88], [-3.46, 10.37, 16.88], [-3.46, 6.91, 19.33], [-1.73, 8.64, 19.33], [-1.73, 8.64, 21.77], [-0.0, 6.91, 21.77], [-3.46, 6.91, 24.21], [-1.73, 8.64, 24.21], [-1.75, 8.61, 26.67], [-3.51, 10.35, 26.62], [-3.46, 6.89, 29.36], [-1.73, 8.72, 28.95], [-1.73, 12.09, 7.16], [-3.46, 6.91, 7.2], [-3.45, 10.37, 9.54], [-1.73, 12.09, 9.53], [-1.73, 12.09, 12.0], [-0.0, 10.37, 12.0], [-3.46, 6.91, 14.44], [-1.73, 12.09, 14.44], [-1.73, 12.09, 16.88], [-3.46, 13.82, 16.88], [-3.46, 10.37, 19.33], [-1.73, 12.09, 19.33], [-1.73, 12.09, 21.77], [-0.0, 10.37, 21.77], [-3.46, 10.37, 24.21], [-1.73, 12.09, 24.21], [-5.15, 5.2, 26.63], [-6.87, 6.93, 26.67], [-3.41, 10.45, 29.06], [-1.76, 12.06, 28.85], [-5.18, 8.64, 7.16], [-3.46, 10.36, 7.2], [-6.91, 6.91, 9.54], [-5.19, 8.64, 9.53], [-5.18, 8.64, 12.0], [-3.46, 6.91, 12.0], [-3.46, 10.37, 14.44], [-5.18, 8.64, 14.44], [-5.18, 8.64, 16.88], [-0.0, 3.46, 16.88], [0.0, 0.0, 19.33], [-5.18, 8.64, 19.33], [-5.18, 8.64, 21.77], [-3.46, 6.91, 21.77], [0.0, 0.0, 24.21], [-5.18, 8.64, 24.21], [-5.16, 8.64, 26.68], [0.01, 3.46, 26.67], [-3.48, 13.74, 28.99], [-5.03, 8.63, 29.4], [1.73, 5.18, 7.16], [3.45, 6.91, 7.2], [0.0, 3.46, 9.54], [1.72, 5.18, 9.53], [1.73, 5.18, 12.0], [-3.46, 10.37, 12.0], [3.46, 6.91, 14.44], [1.73, 5.18, 14.44], [1.73, 5.18, 16.88], [-0.0, 6.91, 16.88], [-0.0, 3.46, 19.33], [1.73, 5.18, 19.33], [1.73, 5.18, 21.77], [-3.46, 10.37, 21.77], [-0.0, 3.46, 24.21], [1.73, 5.18, 24.21], [1.68, 5.16, 26.68], [-0.06, 6.9, 26.69], [-0.03, 3.46, 29.28], [1.63, 5.29, 28.96], [1.73, 8.64, 7.16], [-0.0, 3.45, 7.2], [0.0, 6.91, 9.54], [1.72, 8.64, 9.53], [1.73, 8.64, 12.0], [3.46, 6.91, 12.0], [-0.0, 3.46, 14.44], [1.73, 8.64, 14.44], [1.73, 8.64, 16.88], [-0.0, 10.37, 16.88], [-0.0, 6.91, 19.33], [1.73, 8.64, 19.33], [1.73, 8.64, 21.77], [3.46, 6.91, 21.77], [-0.0, 6.91, 24.21], [1.73, 8.64, 24.21], [-1.69, 1.74, 26.65], [-3.42, 3.47, 26.67], [0.04, 7.03, 29.13], [-1.61, 1.69, 28.88], [-5.05, 6.71, 48.59], [-6.85, 6.87, 48.84], [-2.54, 5.15, 47.3], [-4.43, 5.49, 47.25], [-4.95, 6.53, 45.65], [-4.1, 8.27, 45.68], [-2.53, 5.14, 44.1], [-4.44, 5.5, 44.1], [-4.95, 6.52, 42.52], [-4.09, 8.26, 42.52], [-1.84, 10.67, 40.95], [-4.44, 5.5, 40.95], [-4.95, 6.52, 39.37], [-6.86, 6.88, 39.37], [-2.53, 5.14, 37.79], [-4.44, 5.5, 37.79], [-4.94, 6.52, 36.22], [-4.09, 8.27, 36.19], [-2.54, 5.17, 34.62], [-4.45, 5.51, 34.63], [-4.9, 6.52, 33.01], [-4.13, 8.27, 32.96], [-2.36, 5.15, 31.43], [-4.25, 5.5, 31.48], [-0.21, 3.95, 48.59], [-2.01, 4.1, 48.84], [-4.61, 9.3, 47.3], [0.4, 2.72, 47.25], [-0.12, 3.76, 45.65], [0.74, 5.5, 45.68], [-4.6, 9.28, 44.1], [0.4, 2.73, 44.1], [-0.11, 3.76, 42.52], [0.75, 5.5, 42.52], [-0.46, 0.99, 40.95], [0.4, 2.73, 40.95], [-0.11, 3.76, 39.37], [-2.02, 4.11, 39.37], [-4.6, 9.28, 37.79], [0.4, 2.73, 37.79], [-0.12, 3.74, 36.23], [0.75, 5.47, 36.25], [-4.6, 9.28, 34.6], [0.4, 2.69, 34.67], [-0.12, 3.76, 33.15], [0.79, 5.44, 33.2], [-4.77, 9.26, 31.37], [0.3, 2.81, 31.56], [-2.28, 8.09, 48.59], [-4.09, 8.25, 48.84], [0.23, 6.53, 47.3], [-1.67, 6.87, 47.25], [-2.19, 7.91, 45.65], [-1.33, 9.65, 45.68], [0.23, 6.52, 44.1], [-1.67, 6.88, 44.1], [-2.18, 7.9, 42.52], [-1.33, 9.64, 42.52], [-2.53, 5.14, 40.95], [-1.67, 6.88, 40.95], [-2.18, 7.9, 39.37], [-4.09, 8.26, 39.37], [0.23, 6.52, 37.79], [-1.67, 6.88, 37.79], [-2.19, 7.91, 36.22], [-1.32, 9.64, 36.22], [0.23, 6.54, 34.76], [-1.68, 6.91, 34.61], [-2.23, 7.95, 33.0], [-1.35, 9.67, 33.09], [0.11, 6.67, 32.01], [-1.65, 6.89, 31.49], [2.56, 5.33, 48.59], [0.75, 5.49, 48.84], [-1.84, 10.68, 47.3], [-3.74, 11.01, 47.25], [-4.26, 12.06, 45.65], [-6.86, 6.89, 45.68], [-1.84, 10.67, 44.1], [-3.75, 11.02, 44.1], [-4.26, 12.05, 42.52], [-6.86, 6.88, 42.52], [-4.6, 9.28, 40.95], [-3.75, 11.02, 40.95], [-4.26, 12.05, 39.37], [0.75, 5.5, 39.37], [-1.84, 10.67, 37.79], [-3.75, 11.02, 37.79], [-4.25, 12.03, 36.21], [-6.85, 6.86, 36.22], [-1.85, 10.69, 34.69], [-3.75, 11.02, 34.61], [-4.24, 11.99, 32.98], [-3.39, 13.75, 32.99], [-1.87, 10.89, 31.71], [-3.72, 10.91, 31.43], [0.48, 9.48, 48.59], [-1.32, 9.63, 48.84], [-0.46, 1.0, 47.3], [1.1, 8.25, 47.25], [0.58, 9.29, 45.65], [-2.02, 4.12, 45.68], [-0.46, 0.99, 44.1], [1.09, 8.26, 44.1], [0.58, 9.28, 42.52], [-2.02, 4.11, 42.52], [0.23, 6.52, 40.95], [1.09, 8.26, 40.95], [0.58, 9.28, 39.37], [-1.33, 9.64, 39.37], [-0.46, 0.99, 37.79], [1.09, 8.26, 37.79], [0.58, 9.3, 36.24], [-2.02, 4.13, 36.19], [-0.45, 0.96, 34.67], [1.1, 8.27, 34.66], [0.53, 9.34, 33.11], [-2.0, 4.11, 33.05], [-0.66, 1.24, 31.78], [0.96, 8.23, 31.57]], "relaxed_positions_A": [[-1.73, 5.18, 7.16], [-0.0, 6.91, 7.2], [-3.45, 3.46, 9.54], [-1.73, 5.18, 9.53], [-1.73, 5.18, 12.0], [0.0, 3.46, 12.0], [0.0, 6.91, 14.44], [-1.73, 5.18, 14.44], [-1.73, 5.18, 16.88], [-3.46, 6.91, 16.88], [-3.46, 3.46, 19.33], [-1.73, 5.18, 19.33], [-1.73, 5.18, 21.77], [0.0, 3.46, 21.77], [-3.46, 3.46, 24.21], [-1.73, 5.18, 24.21], [-1.73, 5.19, 26.67], [-3.44, 6.9, 26.68], [-0.07, 10.33, 29.02], [-1.82, 4.99, 29.4], [-1.73, 8.64, 7.16], [-0.0, 10.36, 7.2], [-3.45, 6.91, 9.54], [-1.73, 8.64, 9.53], [-1.73, 8.64, 12.0], [0.0, 6.91, 12.0], [0.0, 10.37, 14.44], [-1.73, 8.64, 14.44], [-1.73, 8.64, 16.88], [-3.46, 10.37, 16.88], [-3.46, 6.91, 19.33], [-1.73, 8.64, 19.33], [-1.73, 8.64, 21.77], [0.0, 6.91, 21.77], [-3.46, 6.91, 24.21], [-1.73, 8.64, 24.21], [-1.75, 8.6, 26.66], [-3.52, 10.34, 26.62], [-3.43, 6.91, 29.36], [-1.74, 8.72, 28.94], [-1.73, 12.09, 7.16], [-3.46, 6.91, 7.2], [-3.45, 10.37, 9.54], [-1.73, 12.09, 9.53], [-1.73, 12.09, 12.0], [0.0, 10.37, 12.0], [-3.46, 6.91, 14.44], [-1.73, 12.09, 14.44], [-1.73, 12.09, 16.88], [-3.46, 13.82, 16.88], [-3.46, 10.37, 19.33], [-1.73, 12.09, 19.33], [-1.73, 12.09, 21.77], [0.0, 10.37, 21.77], [-3.46, 10.37, 24.21], [-1.73, 12.09, 24.21], [-5.15, 5.2, 26.62], [-6.86, 6.92, 26.67], [-3.42, 10.42, 29.03], [-1.75, 11.99, 28.85], [-5.18, 8.64, 7.16], [-3.46, 10.36, 7.2], [-6.91, 6.91, 9.54], [-5.19, 8.64, 9.53], [-5.18, 8.64, 12.0], [-3.46, 6.91, 12.0], [-3.46, 10.37, 14.44], [-5.18, 8.64, 14.44], [-5.18, 8.64, 16.88], [0.0, 3.46, 16.88], [0.0, 0.0, 19.33], [-5.18, 8.64, 19.33], [-5.18, 8.64, 21.77], [-3.46, 6.91, 21.77], [0.0, 0.0, 24.21], [-5.18, 8.64, 24.21], [-5.16, 8.65, 26.64], [0.01, 3.45, 26.67], [-3.44, 13.71, 28.98], [-5.02, 8.61, 29.43], [1.73, 5.18, 7.16], [3.45, 6.91, 7.2], [0.0, 3.46, 9.54], [1.72, 5.18, 9.53], [1.73, 5.18, 12.0], [-3.46, 10.37, 12.0], [3.46, 6.91, 14.44], [1.73, 5.18, 14.44], [1.73, 5.18, 16.88], [0.0, 6.91, 16.88], [0.0, 3.46, 19.33], [1.73, 5.18, 19.33], [1.73, 5.18, 21.77], [-3.46, 10.37, 21.77], [0.0, 3.46, 24.21], [1.73, 5.18, 24.21], [1.68, 5.16, 26.66], [-0.04, 6.9, 26.69], [-0.02, 3.47, 29.25], [1.63, 5.29, 28.95], [1.73, 8.64, 7.16], [-0.0, 3.45, 7.2], [0.0, 6.91, 9.54], [1.72, 8.64, 9.53], [1.73, 8.64, 12.0], [3.46, 6.91, 12.0], [0.0, 3.46, 14.44], [1.73, 8.64, 14.44], [1.73, 8.64, 16.88], [0.0, 10.37, 16.88], [0.0, 6.91, 19.33], [1.73, 8.64, 19.33], [1.73, 8.64, 21.77], [3.46, 6.91, 21.77], [0.0, 6.91, 24.21], [1.73, 8.64, 24.21], [-1.69, 1.74, 26.65], [-3.4, 3.46, 26.67], [0.08, 7.03, 29.1], [-1.54, 1.63, 28.92], [-5.08, 6.75, 48.58], [-6.89, 6.9, 48.83], [-2.57, 5.18, 47.29], [-4.47, 5.52, 47.24], [-4.99, 6.56, 45.64], [-4.13, 8.3, 45.67], [-2.57, 5.17, 44.09], [-4.47, 5.53, 44.09], [-4.99, 6.56, 42.51], [-4.13, 8.3, 42.51], [-1.88, 10.7, 40.93], [-4.47, 5.53, 40.93], [-4.99, 6.56, 39.36], [-6.89, 6.91, 39.36], [-2.57, 5.17, 37.78], [-4.47, 5.53, 37.78], [-4.99, 6.56, 36.2], [-4.13, 8.31, 36.18], [-2.59, 5.21, 34.6], [-4.5, 5.55, 34.62], [-4.95, 6.55, 32.98], [-4.18, 8.3, 32.97], [-2.39, 5.16, 31.43], [-4.28, 5.53, 31.49], [-0.25, 3.98, 48.58], [-2.05, 4.14, 48.83], [-4.65, 9.33, 47.29], [0.37, 2.76, 47.24], [-0.15, 3.8, 45.64], [0.7, 5.54, 45.67], [-4.64, 9.32, 44.09], [0.36, 2.77, 44.09], [-0.15, 3.79, 42.51], [0.71, 5.53, 42.51], [-0.49, 1.03, 40.93], [0.36, 2.77, 40.93], [-0.15, 3.79, 39.36], [-2.06, 4.15, 39.36], [-4.64, 9.32, 37.78], [0.36, 2.77, 37.78], [-0.16, 3.78, 36.21], [0.71, 5.51, 36.24], [-4.64, 9.32, 34.59], [0.36, 2.73, 34.66], [-0.16, 3.79, 33.13], [0.74, 5.48, 33.18], [-4.81, 9.28, 31.36], [0.27, 2.86, 31.54], [-2.32, 8.13, 48.58], [-4.12, 8.29, 48.83], [0.19, 6.57, 47.29], [-1.71, 6.9, 47.24], [-2.23, 7.95, 45.64], [-1.37, 9.69, 45.67], [0.2, 6.56, 44.09], [-1.71, 6.91, 44.09], [-2.22, 7.94, 42.51], [-1.36, 9.68, 42.51], [-2.57, 5.17, 40.93], [-1.71, 6.91, 40.93], [-2.22, 7.94, 39.36], [-4.13, 8.3, 39.36], [0.2, 6.56, 37.78], [-1.71, 6.91, 37.78], [-2.23, 7.94, 36.2], [-1.36, 9.68, 36.21], [0.19, 6.57, 34.74], [-1.72, 6.94, 34.61], [-2.28, 7.99, 32.98], [-1.4, 9.71, 33.08], [0.05, 6.72, 31.98], [-1.71, 6.92, 31.48], [2.52, 5.36, 48.58], [0.71, 5.52, 48.83], [-1.88, 10.71, 47.29], [-3.78, 11.05, 47.24], [-4.3, 12.09, 45.64], [-6.9, 6.92, 45.67], [-1.88, 10.7, 44.09], [-3.78, 11.06, 44.09], [-4.29, 12.08, 42.51], [-6.89, 6.91, 42.51], [-4.64, 9.32, 40.93], [-3.78, 11.06, 40.93], [-4.29, 12.08, 39.36], [0.71, 5.53, 39.36], [-1.88, 10.7, 37.78], [-3.78, 11.06, 37.78], [-4.3, 12.07, 36.19], [-6.9, 6.9, 36.19], [-1.9, 10.73, 34.66], [-3.8, 11.07, 34.6], [-4.28, 12.03, 32.93], [-3.45, 13.81, 32.93], [-1.9, 10.92, 31.66], [-3.75, 10.93, 31.41], [0.44, 9.51, 48.58], [-1.36, 9.67, 48.83], [-0.5, 1.04, 47.29], [1.06, 8.28, 47.24], [0.54, 9.33, 45.64], [-2.06, 4.16, 45.67], [-0.49, 1.03, 44.09], [1.05, 8.3, 44.09], [0.54, 9.32, 42.51], [-2.06, 4.15, 42.51], [0.2, 6.56, 40.93], [1.05, 8.3, 40.93], [0.54, 9.32, 39.36], [-1.36, 9.68, 39.36], [-0.49, 1.03, 37.78], [1.05, 8.3, 37.78], [0.55, 9.34, 36.22], [-2.06, 4.17, 36.19], [-0.49, 1.0, 34.61], [1.06, 8.3, 34.66], [0.48, 9.37, 33.11], [-2.04, 4.14, 33.06], [-0.73, 1.29, 31.66], [0.88, 8.3, 31.56]], "largest_force_eV_per_A": 0.064}, "run_times": ["structure search with the learned potential PET-MAD and D3 (240 atoms): 587 s on 16 vCPUs (AMD EPYC).", "r²SCAN+rVV10 potentials and edges of a bulk crystal in our DFT code, 2 runs (2 atoms): 4 to 6 s each on 16 vCPUs (AMD EPYC).", "HSE06 band edges of a bulk crystal in our DFT code, 2 runs (2 atoms): 4 to 5 s each on 16 vCPUs (AMD EPYC).", "r²SCAN+rVV10 relaxation of a slab in our DFT code, 3 runs (120 to 240 atoms): 56 to 540 s each on 16 vCPUs (AMD EPYC).", "r²SCAN+rVV10 single point of a slab in our DFT code, 3 runs (120 to 240 atoms): 55 to 306 s each on 16 vCPUs (AMD EPYC)."]}